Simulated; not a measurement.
{"material": "amorphous Sb₁₃Ge₁₂As₆Se₆₉", "family": "chalcogenide glasses", "design": {"Ge": 12, "As": 6, "Sb": 13, "Si": 0, "Ga": 0, "chalcogens": {"Se": 100}}, "nominal_atomic_percent": {"Sb": 13, "Ge": 12, "As": 6, "Se": 69.0}, "method": "One small cell of this glass, which a learned potential quenched from the melt. r²SCAN-D3 in the DFT code relaxed the atoms without spin, in a cell whose volume the potential had set, and HSE06 was run on the result. A gap lies between a cell's highest filled and lowest empty levels at Γ. The gap without tail states leaves about four orbitals per hundred atoms out of each band. The formation energy is from the elements' crystals, with no correction. The quench is many orders of magnitude faster than any real melt's, and the glass has no hydrogen or pores, so a deposited film may be denser or lighter. This composition may crystallise or unmix when it is really melted. In tests r²SCAN-D3 lowered the potential's resting cells by 20 to 75 meV/atom, so the potential's structures are approximate.", "check_against_measurements": "None of these values has been checked against measurements.", "atoms_in_the_cell": {"As": 5, "Ge": 10, "Sb": 11, "Se": 57}, "shows_crystalline_order": false, "formation_energy_ev_per_atom": -0.133, "relaxation": {"converged": true, "steps": 27, "energy_change_ev": -2.089, "largest_force_left_ev_per_angstrom": 0.061}, "structure_from_the_learned_potential": {"cubic_cell_side_angstrom": 13.725, "positions_angstrom": {"As": [[1.521, 12.556, 8.859], [7.31, 1.587, 10.035], [13.315, 7.79, 1.022], [0.161, 7.224, 9.639], [3.699, 9.0, 10.682]], "Ge": [[5.644, 7.655, 8.582], [9.152, 11.864, 5.994], [12.648, 12.748, 6.974], [11.35, 7.958, 12.223], [9.371, 2.945, 1.991], [8.789, 6.433, 0.7], [6.382, 10.559, 1.857], [13.195, 13.579, 12.36], [8.882, 9.229, 3.137], [6.358, 0.558, 1.117]], "Sb": [[4.195, 4.426, 10.424], [6.178, 3.995, 0.001], [9.705, 12.939, 11.843], [6.425, 11.195, 12.048], [6.651, 0.319, 4.999], [0.099, 4.838, 7.0], [2.034, 8.151, 4.246], [7.879, 7.067, 6.233], [1.357, 11.77, 4.568], [10.309, 3.054, 5.18], [2.818, 1.644, 12.707]], "Se": [[12.747, 2.097, 11.646], [8.727, 0.773, 1.164], [0.013, 9.596, 3.628], [9.226, 13.689, 4.484], [13.304, 4.888, 9.569], [6.065, 2.267, 6.766], [3.784, 4.737, 12.993], [8.698, 10.828, 1.38], [12.014, 12.195, 10.865], [6.834, 12.015, 6.578], [13.655, 5.798, 3.745], [6.823, 3.903, 10.594], [5.899, 5.716, 7.268], [8.177, 3.769, 3.871], [5.226, 2.467, 1.932], [8.326, 11.664, 10.097], [10.497, 12.325, 7.912], [1.789, 8.526, 0.287], [5.432, 12.631, 2.625], [9.716, 5.857, 7.608], [9.586, 4.265, 0.021], [2.635, 3.959, 7.219], [0.111, 0.681, 8.198], [4.597, 11.182, 10.23], [12.631, 13.192, 4.704], [11.061, 5.566, 5.689], [0.285, 7.414, 7.222], [10.053, 7.217, 2.559], [3.216, 2.027, 10.176], [12.113, 9.623, 0.008], [11.53, 2.715, 2.921], [7.471, 8.998, 7.922], [8.138, 2.084, 7.788], [10.104, 9.848, 5.094], [11.762, 8.395, 9.921], [12.295, 13.281, 0.826], [0.657, 3.168, 12.919], [5.704, 7.595, 10.953], [4.938, 9.819, 0.19], [9.566, 1.597, 10.842], [0.355, 10.874, 7.479], [0.373, 0.636, 1.932], [2.822, 0.23, 5.585], [3.563, 10.248, 4.584], [3.385, 4.139, 5.014], [3.538, 12.812, 7.502], [6.509, 6.235, 1.294], [3.468, 8.509, 8.306], [8.975, 7.715, 12.407], [1.931, 2.726, 3.786], [3.147, 7.566, 1.926], [1.738, 12.989, 12.221], [1.087, 4.417, 2.317], [5.771, 0.019, 12.591], [12.736, 6.179, 12.978], [6.57, 9.017, 3.671], [1.917, 12.638, 2.137]]}}, "structure_relaxed_by_dft": {"cubic_cell_side_angstrom": 13.725, "positions_angstrom": {"As": [[1.183, 13.551, 8.623], [7.406, 1.607, 10.188], [12.918, 7.681, 1.674], [0.549, 6.883, 9.686], [3.512, 9.412, 10.63]], "Ge": [[5.59, 8.011, 8.627], [8.964, 11.8, 5.943], [12.397, 12.699, 6.652], [11.626, 7.592, 12.34], [9.422, 2.924, 2.078], [8.728, 6.362, 0.568], [6.011, 10.394, 2.052], [13.269, 13.417, 12.165], [8.599, 9.014, 3.124], [6.55, 0.552, 1.329]], "Sb": [[4.198, 4.181, 10.4], [6.214, 3.846, 13.569], [9.832, 12.973, 12.022], [6.328, 11.523, 12.184], [6.6, 0.434, 5.178], [0.424, 4.837, 6.8], [2.511, 8.204, 4.334], [7.869, 7.106, 6.339], [1.334, 11.752, 4.512], [10.444, 3.231, 5.235], [2.738, 1.503, 12.873]], "Se": [[13.082, 1.776, 11.069], [8.92, 0.711, 1.309], [0.204, 9.371, 4.3], [9.163, 0.029, 4.667], [0.401, 4.471, 9.38], [6.597, 2.398, 6.918], [3.712, 4.487, 12.964], [8.234, 10.334, 1.172], [11.928, 12.099, 10.735], [6.725, 11.967, 6.631], [0.254, 6.118, 3.325], [6.841, 4.013, 10.508], [5.671, 6.074, 7.309], [8.157, 3.535, 3.975], [5.454, 2.484, 2.091], [8.166, 11.888, 10.403], [10.508, 11.804, 7.764], [0.764, 8.949, 0.37], [5.471, 12.622, 2.689], [9.684, 5.699, 7.54], [9.388, 4.135, 0.027], [2.808, 3.838, 7.113], [13.185, 1.078, 7.488], [4.682, 11.504, 10.237], [12.422, 12.72, 4.355], [11.091, 5.736, 5.652], [0.368, 7.405, 7.342], [9.732, 6.986, 2.63], [3.54, 1.663, 10.375], [12.319, 9.646, 13.389], [11.615, 2.916, 2.928], [7.687, 8.981, 8.132], [8.53, 1.856, 8.128], [9.889, 9.784, 4.955], [11.974, 7.513, 10.001], [12.28, 13.472, 0.62], [0.562, 2.985, 12.658], [5.33, 7.839, 10.997], [4.024, 9.816, 0.812], [9.635, 1.692, 11.107], [0.62, 11.465, 7.425], [0.495, 0.536, 1.732], [2.741, 0.262, 5.191], [3.647, 10.501, 4.725], [3.753, 3.706, 4.964], [3.288, 0.132, 7.417], [6.383, 6.288, 0.737], [3.499, 9.07, 8.237], [9.233, 7.598, 12.334], [1.921, 2.883, 3.675], [3.274, 7.812, 1.746], [1.787, 12.796, 12.213], [1.598, 4.577, 2.109], [5.872, 0.3, 12.791], [12.562, 5.928, 0.005], [6.317, 8.832, 3.803], [1.787, 12.378, 1.998]]}}, "run_times": ["a learned potential's quench at 0.5 K/ps in LAMMPS, 4 melts to a run, 4 runs (400 atoms): 7,267 to 7,299 s each on 4 vCPUs (AMD EPYC).", "a learned potential's quench of 6 small cells in LAMMPS (83 atoms): 319 s on 4 vCPUs (AMD EPYC).", "r²SCAN-D3 relaxation, 6 runs (79 to 83 atoms): 267 to 643 s each on 16 vCPUs (AMD EPYC, Intel Xeon).", "r²SCAN-D3 single point, 6 runs (79 to 83 atoms): 8 to 34 s each on 16 vCPUs (AMD EPYC, Intel Xeon).", "HSE06 single point, 6 runs (79 to 83 atoms): 30 to 49 s each on 16 vCPUs (AMD EPYC, Intel Xeon)."]}